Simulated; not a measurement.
{"material": "Fm-3m LaBi(100) on Fm-3m Rb₂TeCl₆(100)", "family": "metals on semiconductors and insulators", "design": {"substrate": "Rb2TeCl6", "film": "LaBi", "fit": 1}, "method": "One abrupt interface between two stoichiometric slabs in vacuum, at 0 K, with the film strained to the substrate. Indices are on the axes of each space group's standard setting. Each crystal was relaxed beforehand in r²SCAN+rVV10 in VASP. The learned potential PET-MAD ranked its faces and endings, and with D3 chose the arrangement, and but for magnetic metals and some other magnets set the film's thinning and inner displacements and each slab's far face, which DFT holds as they are. r²SCAN+rVV10 in our DFT code (PAW, 480 eV, dipole correction) relaxed up to 6 Å on each side of the interface, and the same atoms of each slab alone, for up to three pairs of endings. The values are those of the pair with the highest work of separation less the cost of its two cuts, which is the potential's less what the bare slabs gain in DFT. Band edges are those of the unstrained bulk crystals in HSE06, plus any spin–orbit shift from r²SCAN in VASP, lined up by the atoms' potentials in each slab's middle, and followed to the interface along any field there.", "check_against_measurements": {"summary": "The barriers were compared with published measurements on 249 pairs, whatever face was measured and with a pair's two barriers related by its measured gap, and were 0.45 eV off for electrons and 0.53 for holes (root mean square), with the largest misses on wide gaps. Their differences between two substrates under one metal beat predicting none, though for electrons only narrowly without the gaps of over 5 eV, but those between two metals on one substrate didn't: they were 0.44 eV off against 0.38, though 70% of those measured at 0.2 eV or more had the right sign. The works were compared with those of 62 pairs, mostly from liquid drops on ceramics or glass and then raised by 28% (the median by which the solid metals' calculated surface energies exceed their liquids' measured surface tensions), and were 0.76 J/m² too high on average, most of all on nitrides, SiC and diamond, and their differences were worse than predicting none (1.04 against 0.54 J/m²). The dipole is unchecked. Where two metals' barriers were calculated to differ by 0.65 eV or more, the measured difference was typically a third of that, so a ranking of metals is the calculation's, and may not hold in real contacts. The 25 electron barriers that were calculated at 0.6 eV or less, with 1.5 eV or more for holes, were 0.5 eV too low on average. About a fifth of the library was added after this comparison: most of its magnets, ordered alloys and semimetals, every crystal of over 24 atoms, and those with Pr, Nd or a noble gas. Eleven electron barriers with those metals, seven of them Cr's, were then 0.77 eV off, or 0.43 without Cr on BN, which was 2.2 eV too low. Three more were stopped unfinished.", "properties": {"electron barrier": {"bar": "missed, with an error in a change of substrate of 0.63 eV, against a bar of 0.40 and 1.31 for predicting no change", "least_change_taken_as_resolved": "0.65 eV"}, "hole barrier": {"bar": "missed, with an error in a change of substrate of 0.80 eV, against a bar of 0.40 and 1.71 for predicting no change", "least_change_taken_as_resolved": "0.8 eV"}}, "failed": {"a barrier's change between two metals on one substrate": "an error of 0.44 eV, against a bar of 0.40 and 0.38 for predicting no change", "work of separation": "an error in a change of 1.04 J/m², against a bar of 0.45 and 0.54 for predicting no change"}}, "known_limit": "Against measurements of liquid metals on crystals with a gap, this method's works of separation did worse than predicting no change. They are those of ideal, clean faces, and can be many times the measured ones, above all on diamond, SiC and nitrides. Our DFT code often warns that a k-mesh, which is shifted off Γ, lacks the crystal's symmetry. For 107 bulk crystals with that warning, the HSE06 gaps were within 0.1 eV of VASP's. Its effect on the slabs is untested.", "warnings": ["Nothing tests how far the two crystals would react in time, or whether this interface could be grown. Other faces, endings or oxygen contents can give very different values."], "caution": "Some of these results are doubtful; see the notes after them.", "substrate": {"formula": "Rb2TeCl6", "space_group": "Fm-3m", "lattice_lengths_A": [10.144, 10.144, 10.144], "face": "(100)", "cells_in_the_ending": 1, "outer_planes_before_relaxing": "RbCl, TeCl₄ at 2.5 Å (the cut goes through a plane of Rb₂Cl₂, and leaves it partly filled, with RbCl)", "on_the_relaxed_bare_face": "each element's outermost atom lies at a depth of 0.0 Å for Cl, 0.6 Å for Rb and 2.6 Å for Te", "hse06_gap_eV": 3.07, "r2scan_rvv10_gap_without_spin_orbit_coupling_eV": 2.66, "spin_orbit_coupling_included": true, "bare_ionisation_energy_eV": 5.71, "bare_electron_affinity_eV": 2.64}, "film": {"formula": "LaBi", "space_group": "Fm-3m", "lattice_lengths_A": [6.63, 6.63, 6.63], "face": "(100)", "cells_in_the_ending": 1, "outer_planes_before_relaxing": "LaBi, LaBi at 3.3 Å", "on_the_relaxed_bare_face": "each element's outermost atom lies at a depth of 0.0 Å for Bi and 0.2 Å for La", "note": "The lattice lengths are the unstrained crystal's, and the bare levels the strained film's.", "bare_work_function_eV": 3.77}, "fit": "5 cells of LaBi(100) on 2 of Rb₂TeCl₆(100), with [031] along [001], in 102.9 Å² and 112 atoms; the film is strained by −3.2% and −3.2% in the plane and +0.4% along its normal", "values": {"electron_barrier_eV": 0.65, "hole_barrier_eV": 2.43, "work_of_separation_J_per_m2": 0.24, "shortest_distance_across_A": 2.75, "interface_dipole_eV": 0.49}, "standard_errors": {}, "definitions": {"electron_barrier_eV": "The substrate's conduction edge less the Fermi level.", "hole_barrier_eV": "The Fermi level less the substrate's valence edge.", "work_of_separation_J_per_m2": "The energy to part the interface into two relaxed slabs, with the film still strained.", "shortest_distance_across_A": "The shortest distance between an atom of the substrate and one of the film.", "interface_dipole_eV": "How far joining raises the film's levels against the substrate's, from where a common vacuum level puts them."}, "search": ["the learned potential PET-MAD, with D3's dispersion, relaxed 32 placings, and has a work of separation of 0.32 J/m² for this one", "Rb₂TeCl₆ ends, before relaxing and in one cell of its face, in RbCl, TeCl₄ at 2.5 Å (the cut goes through a plane of Rb₂Cl₂, and leaves it partly filled, with RbCl)", "LaBi ends, before relaxing and in one cell of its face, in LaBi, LaBi at 3.3 Å"], "other_endings": [], "bonding": "shortest distance across 2.75 Å (La–Cl, the film's atom first); contacts within 1.17 times their covalent radii and 0.7 Å of both atoms' shortest: La–Cl 1.9 per nm² at 2.75–2.93 Å, Bi–Rb 1.9 per nm² at 3.76–4.14 Å, La–Rb 1.0 per nm² at 4.00 Å", "structure": {"cell_A": [[7.173, 7.173, 0.0], [-7.173, 7.173, 0.0], [0.0, 0.0, 48.0]], "symbols": "Cl Rb Te Cl Cl Cl Cl Cl Rb Rb Cl Te Cl Cl Cl Cl Cl Rb Rb Cl Te Cl Cl Cl Cl Cl Rb Rb Cl Te Cl Cl Cl Cl Rb Cl Cl Rb Te Cl Cl Cl Cl Cl Rb Rb Cl Te Cl Cl Cl Cl Cl Rb Rb Cl Te Cl Cl Cl Cl Cl Rb Rb Cl Te Cl Cl Cl Cl Rb Cl La Bi La Bi La Bi La Bi La Bi La Bi La Bi La Bi La Bi La Bi La Bi La Bi La Bi La Bi La Bi La Bi La Bi La Bi La Bi La Bi", "substrate_atoms": 72, "positions_from_the_learned_potential_A": [[3.58, 3.59, 7.1], [3.58, 7.18, 7.7], [-3.59, 10.76, 9.69], [1.8, 5.4, 9.8], [-1.8, 8.94, 9.79], [-5.38, 8.95, 9.79], [5.37, 5.4, 9.79], [-0.0, 14.34, 12.31], [0.0, 3.58, 12.28], [3.59, 7.17, 12.36], [-3.58, 10.76, 12.23], [-0.0, 7.17, 14.87], [-1.8, 8.97, 14.87], [1.8, 5.38, 14.87], [5.38, 5.38, 14.87], [1.8, 1.8, 14.87], [3.59, 3.59, 17.4], [3.59, 7.17, 17.4], [-0.0, 10.76, 17.4], [-0.0, 7.17, 17.41], [3.59, 3.59, 19.94], [1.79, 5.38, 19.94], [-1.79, 8.96, 19.94], [1.79, 1.79, 19.94], [5.38, 5.38, 19.94], [-0.21, 6.95, 22.75], [-0.0, 3.55, 22.35], [3.57, 7.14, 22.33], [-3.65, 10.68, 22.52], [7.1, 7.14, 24.98], [-1.73, 8.97, 25.02], [1.74, 5.32, 25.0], [-1.8, 12.51, 24.65], [1.72, 1.77, 25.1], [-0.2, 3.35, 27.22], [1.53, 8.07, 27.8], [-3.59, 3.59, 7.1], [-3.59, 7.18, 7.7], [-3.59, 3.59, 9.69], [-5.37, 5.4, 9.8], [5.37, 8.94, 9.79], [1.8, 8.95, 9.79], [-1.8, 5.4, 9.79], [-0.0, 7.17, 12.31], [0.0, 10.75, 12.28], [-3.59, 7.17, 12.36], [3.59, 10.76, 12.23], [0.0, 0.0, 14.87], [5.38, 8.97, 14.87], [1.8, 12.55, 14.87], [-1.8, 5.38, 14.87], [1.8, 8.97, 14.87], [-3.59, 3.59, 17.4], [-3.59, 7.17, 17.4], [-0.0, 3.59, 17.4], [0.0, 0.0, 17.41], [-3.59, 3.59, 19.94], [-5.38, 5.38, 19.94], [5.38, 8.96, 19.94], [1.79, 8.96, 19.94], [-1.79, 5.38, 19.94], [-7.09, 7.25, 22.57], [-0.03, 10.75, 22.26], [-3.61, 7.18, 22.49], [-3.5, 3.69, 22.51], [0.08, 7.2, 25.14], [5.34, 8.95, 24.84], [1.76, 12.55, 24.9], [-1.77, 5.46, 25.38], [1.74, 8.95, 24.49], [0.03, 10.85, 27.01], [6.39, 6.84, 27.8], [3.36, 5.23, 40.77], [0.49, 3.79, 40.9], [1.92, 8.09, 37.58], [3.35, 5.22, 37.55], [3.37, 5.26, 34.19], [1.92, 8.1, 34.18], [1.91, 8.08, 30.5], [3.36, 5.21, 30.87], [0.49, 10.96, 40.77], [-2.38, 9.53, 40.9], [6.23, 6.65, 37.58], [0.48, 10.96, 37.55], [0.49, 10.97, 34.18], [6.23, 6.66, 34.18], [6.24, 6.69, 30.58], [0.48, 10.97, 30.87], [-5.25, 8.09, 40.77], [6.22, 6.66, 40.9], [0.49, 3.78, 37.58], [-5.25, 8.09, 37.55], [-5.26, 8.09, 34.21], [0.48, 3.8, 34.35], [0.5, 3.81, 31.2], [-5.25, 8.13, 30.91], [-0.95, 6.66, 40.77], [-3.82, 5.22, 40.9], [-2.38, 9.52, 37.58], [-0.95, 6.65, 37.55], [-0.94, 6.68, 34.22], [-2.39, 9.54, 34.29], [-2.39, 9.53, 31.08], [-0.96, 6.64, 30.92], [4.79, 9.53, 40.77], [1.92, 8.09, 40.9], [-3.82, 5.22, 37.58], [4.79, 9.52, 37.55], [4.78, 9.51, 34.17], [-3.81, 5.22, 34.28], [-3.81, 5.25, 31.06], [-2.36, 2.41, 30.82]], "relaxed_positions_A": [[3.58, 3.59, 7.1], [3.58, 7.18, 7.7], [-3.59, 10.76, 9.69], [1.8, 5.4, 9.8], [-1.8, 8.94, 9.79], [-5.38, 8.95, 9.79], [5.37, 5.4, 9.79], [-0.0, 14.34, 12.31], [0.0, 3.58, 12.28], [3.59, 7.17, 12.36], [-3.58, 10.76, 12.23], [0.0, 7.17, 14.87], [-1.8, 8.97, 14.87], [1.8, 5.38, 14.87], [5.38, 5.38, 14.87], [1.8, 1.8, 14.87], [3.59, 3.59, 17.4], [3.59, 7.17, 17.4], [0.0, 10.76, 17.4], [0.0, 7.17, 17.41], [3.59, 3.59, 19.94], [1.79, 5.38, 19.94], [-1.79, 8.96, 19.94], [1.79, 1.79, 19.94], [5.38, 5.38, 19.94], [-0.14, 7.0, 22.62], [-0.01, 3.61, 22.5], [3.49, 7.12, 22.45], [-3.63, 10.72, 22.48], [7.1, 7.12, 24.98], [-1.77, 8.94, 25.04], [1.77, 5.34, 25.04], [-1.78, 12.47, 24.73], [1.69, 1.79, 25.02], [-0.25, 3.26, 27.23], [1.51, 8.01, 27.89], [-3.59, 3.59, 7.1], [-3.59, 7.18, 7.7], [-3.59, 3.59, 9.69], [-5.37, 5.4, 9.8], [5.37, 8.94, 9.79], [1.8, 8.95, 9.79], [-1.8, 5.4, 9.79], [-0.0, 7.17, 12.31], [0.0, 10.75, 12.28], [-3.59, 7.17, 12.36], [3.59, 10.76, 12.23], [0.0, 0.0, 14.87], [5.38, 8.97, 14.87], [1.8, 12.55, 14.87], [-1.8, 5.38, 14.87], [1.8, 8.97, 14.87], [-3.59, 3.59, 17.4], [-3.59, 7.17, 17.4], [0.0, 3.59, 17.4], [0.0, 0.0, 17.41], [-3.59, 3.59, 19.94], [-5.38, 5.38, 19.94], [5.38, 8.96, 19.94], [1.79, 8.96, 19.94], [-1.79, 5.38, 19.94], [-7.12, 7.2, 22.55], [-0.03, 10.68, 22.38], [-3.54, 7.17, 22.6], [-3.54, 3.64, 22.47], [0.07, 7.17, 25.19], [5.31, 8.89, 24.83], [1.78, 12.55, 24.89], [-1.75, 5.38, 25.26], [1.73, 8.97, 24.62], [0.1, 10.8, 27.05], [6.69, 6.93, 27.77], [3.36, 5.28, 40.7], [0.49, 3.84, 40.84], [1.93, 8.14, 37.52], [3.36, 5.27, 37.48], [3.37, 5.3, 34.12], [1.93, 8.14, 34.13], [1.92, 8.12, 30.6], [3.38, 5.24, 30.75], [0.49, 11.01, 40.7], [-2.38, 9.58, 40.84], [6.23, 6.7, 37.52], [0.49, 11.01, 37.48], [0.49, 11.01, 34.12], [6.23, 6.71, 34.13], [6.24, 6.73, 30.65], [0.48, 11.02, 30.79], [-5.25, 8.14, 40.7], [6.23, 6.71, 40.84], [0.49, 3.83, 37.52], [-5.25, 8.14, 37.48], [-5.25, 8.12, 34.15], [0.49, 3.84, 34.27], [0.51, 3.85, 31.11], [-5.23, 8.18, 30.78], [-0.94, 6.71, 40.7], [-3.81, 5.27, 40.84], [-2.38, 9.57, 37.52], [-0.94, 6.7, 37.48], [-0.93, 6.72, 34.15], [-2.38, 9.58, 34.21], [-2.38, 9.56, 30.98], [-0.97, 6.68, 30.79], [4.8, 9.58, 40.7], [1.93, 8.14, 40.84], [-3.81, 5.27, 37.52], [4.79, 9.57, 37.48], [4.78, 9.55, 34.11], [-3.81, 5.26, 34.2], [-3.82, 5.29, 30.94], [-2.35, 2.45, 30.71]], "largest_force_eV_per_A": 0.081}, "notes_on_the_results": {"warnings": ["Rb₂TeCl₆'s bare levels, and so the dipole, are those of its partly filled plane, and may be far from a real surface's. So may the line-up, where the crystals hardly bond.", "LaBi has few states at its Fermi level, which its faces, strain or doping can therefore move, and it's calculated without spin–orbit coupling.", "The joined cell has rearranged, moving an atom of Cl in Rb₂TeCl₆ by 1.8 Å, and another search could end elsewhere."]}, "run_times": ["structure search with the learned potential PET-MAD and D3 (112 atoms): 281 s on 16 vCPUs (AMD EPYC).", "r²SCAN+rVV10 potentials and edges of a bulk crystal in our DFT code (9 atoms): 5 s on 16 vCPUs (AMD EPYC).", "HSE06 band edges of a bulk crystal in our DFT code (9 atoms): 7 s on 16 vCPUs (AMD EPYC).", "r²SCAN+rVV10 relaxation of a slab in our DFT code, 3 runs (40 to 112 atoms): 77 to 576 s each on 16 vCPUs (Intel Xeon).", "r²SCAN+rVV10 single point of a slab in our DFT code (112 atoms): 308 s on 60 vCPUs (Intel Xeon).", "r²SCAN+rVV10 single point of a slab in our DFT code, 2 runs (40 to 72 atoms): 140 to 197 s each on 16 vCPUs (Intel Xeon)."]}